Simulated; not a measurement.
{"material": "Pm-3m LaPb₃(100) on Fm-3m ScN(100)", "family": "metals on semiconductors and insulators", "design": {"substrate": "ScN", "film": "LaPb3", "fit": 1}, "method": "One abrupt interface between two stoichiometric slabs in vacuum, at 0 K, with the film strained to the substrate. Indices are on the axes of each space group's standard setting. Each crystal was relaxed beforehand in r²SCAN+rVV10 in VASP. The learned potential PET-MAD ranked its faces and endings, and with D3 chose the arrangement, and but for magnetic metals and some other magnets set the film's thinning and inner displacements and each slab's far face, which DFT holds as they are. r²SCAN+rVV10 in our DFT code (PAW, 480 eV, dipole correction) relaxed up to 6 Å on each side of the interface, and the same atoms of each slab alone, for up to three pairs of endings. The values are those of the pair with the highest work of separation less the cost of its two cuts, which is the potential's less what the bare slabs gain in DFT. Band edges are those of the unstrained bulk crystals in HSE06, plus any spin–orbit shift from r²SCAN in VASP, lined up by the atoms' potentials in each slab's middle, and followed to the interface along any field there.", "check_against_measurements": {"summary": "The barriers were compared with published measurements on 249 pairs, whatever face was measured and with a pair's two barriers related by its measured gap, and were 0.45 eV off for electrons and 0.53 for holes (root mean square), with the largest misses on wide gaps. Their differences between two substrates under one metal beat predicting none, though for electrons only narrowly without the gaps of over 5 eV, but those between two metals on one substrate didn't: they were 0.44 eV off against 0.38, though 70% of those measured at 0.2 eV or more had the right sign. The works were compared with those of 62 pairs, mostly from liquid drops on ceramics or glass and then raised by 28% (the median by which the solid metals' calculated surface energies exceed their liquids' measured surface tensions), and were 0.76 J/m² too high on average, most of all on nitrides, SiC and diamond, and their differences were worse than predicting none (1.04 against 0.54 J/m²). The dipole is unchecked. Where two metals' barriers were calculated to differ by 0.65 eV or more, the measured difference was typically a third of that, so a ranking of metals is the calculation's, and may not hold in real contacts. The 25 electron barriers that were calculated at 0.6 eV or less, with 1.5 eV or more for holes, were 0.5 eV too low on average. About a fifth of the library was added after this comparison: most of its magnets, ordered alloys and semimetals, every crystal of over 24 atoms, and those with Pr, Nd or a noble gas. Eleven electron barriers with those metals, seven of them Cr's, were then 0.77 eV off, or 0.43 without Cr on BN, which was 2.2 eV too low. Three more were stopped unfinished.", "properties": {"electron barrier": {"bar": "missed, with an error in a change of substrate of 0.63 eV, against a bar of 0.40 and 1.31 for predicting no change", "least_change_taken_as_resolved": "0.65 eV"}, "hole barrier": {"bar": "missed, with an error in a change of substrate of 0.80 eV, against a bar of 0.40 and 1.71 for predicting no change", "least_change_taken_as_resolved": "0.8 eV"}}, "failed": {"a barrier's change between two metals on one substrate": "an error of 0.44 eV, against a bar of 0.40 and 0.38 for predicting no change", "work of separation": "an error in a change of 1.04 J/m², against a bar of 0.45 and 0.54 for predicting no change"}}, "known_limit": "Against measurements of liquid metals on crystals with a gap, this method's works of separation did worse than predicting no change. They are those of ideal, clean faces, and can be many times the measured ones, above all on diamond, SiC and nitrides. Our DFT code often warns that a k-mesh, which is shifted off Γ, lacks the crystal's symmetry. For 107 bulk crystals with that warning, the HSE06 gaps were within 0.1 eV of VASP's. Its effect on the slabs is untested.", "warnings": ["Nothing tests how far the two crystals would react in time, or whether this interface could be grown. Other faces, endings or oxygen contents can give very different values."], "caution": "Some of these results are doubtful; see the notes after them.", "substrate": {"formula": "ScN", "space_group": "Fm-3m", "lattice_lengths_A": [4.503, 4.503, 4.503], "face": "(100)", "cells_in_the_ending": 1, "outer_planes_before_relaxing": "ScN, ScN at 2.3 Å", "on_the_relaxed_bare_face": "each element's outermost atom lies at a depth of 0.0 Å for N and 0.0 Å for Sc", "hse06_gap_eV": 0.92, "r2scan_rvv10_gap_without_spin_orbit_coupling_eV": 0.32, "spin_orbit_coupling_included": false, "bare_ionisation_energy_eV": 4.23, "bare_electron_affinity_eV": 3.3}, "film": {"formula": "LaPb3", "space_group": "Pm-3m", "lattice_lengths_A": [4.921, 4.921, 4.921], "face": "(100)", "cells_in_the_ending": 1, "outer_planes_before_relaxing": "LaPb, Pb₂ at 2.5 Å", "on_the_relaxed_bare_face": "each element's outermost atom lies at a depth of 0.0 Å for Pb and 0.2 Å for La", "note": "The lattice lengths are the unstrained crystal's, and the bare levels the strained film's.", "bare_work_function_eV": 3.26}, "fit": "2 cells of LaPb₃(100) on 5 of ScN(100), with [01-1] along [01-3], in 50.7 Å² and 124 atoms; the film is strained by +2.3% and +2.3% in the plane and −3.0% along its normal", "values": {"electron_barrier_eV": -0.07, "hole_barrier_eV": 0.99, "work_of_separation_J_per_m2": 0.92, "shortest_distance_across_A": 2.61, "interface_dipole_eV": 0.02}, "standard_errors": {"electron_barrier_eV": 0.2, "hole_barrier_eV": 0.2, "interface_dipole_eV": 0.2}, "definitions": {"electron_barrier_eV": "The substrate's conduction edge less the Fermi level.", "hole_barrier_eV": "The Fermi level less the substrate's valence edge.", "work_of_separation_J_per_m2": "The energy to part the interface into two relaxed slabs, with the film still strained.", "shortest_distance_across_A": "The shortest distance between an atom of the substrate and one of the film.", "interface_dipole_eV": "How far joining raises the film's levels against the substrate's, from where a common vacuum level puts them.", "standard_errors": "Rough allowances for tied endings, a field in a slab, charge in r²SCAN's bands or a semimetal's gap on the k-mesh. They aren't statistical, and leave out the method's own error."}, "search": ["the learned potential PET-MAD, with D3's dispersion, relaxed 32 placings of 2 pairs of endings, and has a work of separation of 1.06 J/m² for this one", "ScN ends, before relaxing and in one cell of its face, in ScN, ScN at 2.3 Å", "LaPb₃ ends, before relaxing and in one cell of its face, in LaPb, Pb₂ at 2.5 Å"], "other_endings": ["in the same DFT with LaPb₃ ending in Pb₂, LaPb at 2.5 Å, which ranks 0.26 J/m² behind: electron barrier 0.04 eV, hole barrier 0.89 eV, dipole +0.80 eV and work of separation 0.68 J/m², with a bare work function of 4.14 eV for LaPb₃ and Pb–N nearest across (its joined cell's furthest atom, of Pb, moved 0.63 Å; less sure, for charge in r²SCAN's own bands)"], "bonding": "shortest distance across 2.61 Å (Pb–N, the film's atom first); contacts within 1.17 times their covalent radii and 0.7 Å of both atoms' shortest: La–N 3.9 per nm² at 2.81–2.83 Å, Pb–Sc 3.9 per nm² at 3.11–3.12 Å, La–Sc 3.9 per nm² at 3.28–3.35 Å", "structure": {"cell_A": [[3.184, 6.369, 0.0], [-6.369, 3.184, 0.0], [0.0, 0.0, 48.0]], "symbols": "Sc N Sc N Sc N Sc N Sc N Sc N Sc N Sc N Sc N Sc N Sc N Sc N Sc N Sc N Sc N Sc N Sc N Sc N Sc N Sc N Sc N Sc N Sc N Sc N Sc N Sc N Sc N Sc N Sc N Sc N Sc N Sc N Sc N Sc N Sc N Sc N Sc N Sc N Sc N Sc N Sc N Sc N Sc N Sc N Sc N Sc N Sc N Sc N Sc N Sc N Pb Pb La Pb Pb Pb La Pb Pb Pb La Pb Pb Pb La Pb Pb Pb La Pb Pb Pb La Pb", "substrate_atoms": 100, "positions_from_the_learned_potential_A": [[-1.59, 4.78, 6.53], [-3.18, 3.18, 6.5], [-3.18, 3.18, 8.7], [-1.59, 4.78, 8.69], [-1.59, 4.78, 10.92], [-3.18, 3.18, 10.92], [-3.18, 3.18, 13.17], [-1.59, 4.78, 13.17], [-1.59, 4.78, 15.43], [-3.18, 3.18, 15.43], [-3.18, 3.18, 17.68], [-1.59, 4.78, 17.68], [-1.59, 4.78, 19.93], [-3.18, 3.18, 19.93], [-3.18, 3.18, 22.13], [-1.59, 4.78, 22.17], [-1.6, 4.77, 24.35], [-3.15, 3.18, 24.4], [-3.2, 3.18, 26.56], [-1.65, 4.8, 26.81], [-1.59, 7.96, 6.53], [-3.18, 6.37, 6.5], [-3.18, 6.37, 8.7], [-1.59, 7.96, 8.69], [-1.59, 7.96, 10.92], [-3.18, 6.37, 10.92], [-3.18, 6.37, 13.17], [-1.59, 7.96, 13.17], [-1.59, 7.96, 15.43], [-3.18, 6.37, 15.43], [-3.18, 6.37, 17.68], [-1.59, 7.96, 17.68], [-1.59, 7.96, 19.93], [-3.18, 6.37, 19.93], [-3.19, 6.37, 22.13], [-1.59, 7.96, 22.15], [-1.57, 7.95, 24.33], [-3.18, 6.37, 24.38], [-3.23, 6.42, 26.5], [-1.59, 7.97, 26.49], [-4.78, 4.78, 6.53], [-3.18, 9.55, 6.5], [-6.37, 3.18, 8.7], [-4.78, 4.78, 8.69], [-4.78, 4.78, 10.92], [0.0, 0.0, 10.92], [-6.37, 3.18, 13.17], [-4.78, 4.78, 13.17], [-4.78, 4.78, 15.43], [-6.37, 3.18, 15.43], [-6.37, 3.18, 17.68], [-4.78, 4.78, 17.68], [-4.78, 4.78, 19.93], [-6.37, 3.18, 19.93], [-6.37, 3.19, 22.13], [-4.78, 4.78, 22.15], [-4.78, 4.79, 24.36], [-0.0, 0.01, 24.37], [-3.14, 9.53, 26.47], [-4.75, 4.79, 26.54], [1.59, 4.78, 6.53], [0.0, 3.18, 6.5], [0.0, 3.18, 8.7], [1.59, 4.78, 8.69], [1.59, 4.78, 10.92], [0.0, 3.18, 10.92], [0.0, 3.18, 13.17], [1.59, 4.78, 13.17], [1.59, 4.78, 15.43], [0.0, 3.18, 15.43], [0.0, 3.18, 17.68], [1.59, 4.78, 17.68], [1.59, 4.78, 19.93], [0.0, 3.18, 19.93], [0.0, 3.18, 22.13], [1.59, 4.78, 22.15], [1.57, 4.79, 24.35], [-0.03, 3.19, 24.42], [0.03, 3.17, 26.62], [1.59, 4.8, 26.55], [-1.59, 1.59, 6.53], [0.0, 6.37, 6.5], [0.0, 6.37, 8.7], [-1.59, 1.59, 8.69], [-1.59, 1.59, 10.92], [0.0, 6.37, 10.92], [0.0, 6.37, 13.17], [-1.59, 1.59, 13.17], [-1.59, 1.59, 15.43], [0.0, 6.37, 15.43], [0.0, 6.37, 17.68], [-1.59, 1.59, 17.68], [-1.59, 1.59, 19.93], [0.0, 6.37, 19.93], [0.0, 6.37, 22.13], [-1.59, 1.59, 22.17], [-1.59, 1.6, 24.36], [-0.0, 6.36, 24.41], [-0.02, 6.35, 26.58], [-1.55, 1.53, 26.79], [-0.11, 6.05, 41.5], [-1.7, 2.89, 41.5], [-2.5, 5.27, 38.83], [0.69, 3.68, 39.28], [-0.11, 6.07, 36.55], [-1.7, 2.89, 36.55], [-2.5, 5.28, 34.16], [0.68, 3.68, 34.16], [-0.12, 6.08, 31.77], [-1.67, 2.92, 31.86], [-2.27, 4.99, 29.37], [0.86, 3.71, 29.57], [-4.89, 4.46, 41.5], [-3.29, 7.67, 41.5], [-0.91, 0.49, 38.83], [-4.09, 2.08, 39.28], [-4.89, 4.48, 36.55], [-3.3, 7.66, 36.55], [-0.91, 0.5, 34.16], [-4.09, 2.09, 34.16], [-4.92, 4.44, 31.69], [-3.31, 7.66, 31.7], [-1.25, 0.87, 29.34], [-1.38, 8.32, 29.1]], "relaxed_positions_A": [[-1.59, 4.78, 6.53], [-3.18, 3.18, 6.5], [-3.18, 3.18, 8.7], [-1.59, 4.78, 8.69], [-1.59, 4.78, 10.92], [-3.18, 3.18, 10.92], [-3.18, 3.18, 13.17], [-1.59, 4.78, 13.17], [-1.59, 4.78, 15.43], [-3.18, 3.18, 15.43], [-3.18, 3.18, 17.68], [-1.59, 4.78, 17.68], [-1.59, 4.78, 19.93], [-3.18, 3.18, 19.93], [-3.18, 3.18, 22.16], [-1.59, 4.78, 22.19], [-1.59, 4.77, 24.4], [-3.16, 3.18, 24.43], [-3.19, 3.2, 26.59], [-1.65, 4.79, 26.78], [-1.59, 7.96, 6.53], [-3.18, 6.37, 6.5], [-3.18, 6.37, 8.7], [-1.59, 7.96, 8.69], [-1.59, 7.96, 10.92], [-3.18, 6.37, 10.92], [-3.18, 6.37, 13.17], [-1.59, 7.96, 13.17], [-1.59, 7.96, 15.43], [-3.18, 6.37, 15.43], [-3.18, 6.37, 17.68], [-1.59, 7.96, 17.68], [-1.59, 7.96, 19.93], [-3.18, 6.37, 19.93], [-3.19, 6.37, 22.16], [-1.59, 7.96, 22.16], [-1.57, 7.95, 24.38], [-3.18, 6.37, 24.41], [-3.23, 6.41, 26.56], [-1.57, 7.98, 26.54], [-4.78, 4.78, 6.53], [-3.18, 9.55, 6.5], [-6.37, 3.18, 8.7], [-4.78, 4.78, 8.69], [-4.78, 4.78, 10.92], [0.0, 0.0, 10.92], [-6.37, 3.18, 13.17], [-4.78, 4.78, 13.17], [-4.78, 4.78, 15.43], [-6.37, 3.18, 15.43], [-6.37, 3.18, 17.68], [-4.78, 4.78, 17.68], [-4.78, 4.78, 19.93], [-6.37, 3.18, 19.93], [-6.37, 3.18, 22.16], [-4.77, 4.78, 22.17], [-4.77, 4.79, 24.39], [0.0, 0.01, 24.4], [-3.14, 9.54, 26.53], [-4.75, 4.79, 26.57], [1.59, 4.78, 6.53], [0.0, 3.18, 6.5], [0.0, 3.18, 8.7], [1.59, 4.78, 8.69], [1.59, 4.78, 10.92], [0.0, 3.18, 10.92], [0.0, 3.18, 13.17], [1.59, 4.78, 13.17], [1.59, 4.78, 15.43], [0.0, 3.18, 15.43], [0.0, 3.18, 17.68], [1.59, 4.78, 17.68], [1.59, 4.78, 19.93], [0.0, 3.18, 19.93], [-0.0, 3.18, 22.16], [1.59, 4.77, 22.17], [1.57, 4.78, 24.4], [-0.02, 3.19, 24.45], [0.01, 3.16, 26.65], [1.6, 4.79, 26.58], [-1.59, 1.59, 6.53], [0.0, 6.37, 6.5], [0.0, 6.37, 8.7], [-1.59, 1.59, 8.69], [-1.59, 1.59, 10.92], [0.0, 6.37, 10.92], [0.0, 6.37, 13.17], [-1.59, 1.59, 13.17], [-1.59, 1.59, 15.43], [0.0, 6.37, 15.43], [0.0, 6.37, 17.68], [-1.59, 1.59, 17.68], [-1.59, 1.59, 19.93], [0.0, 6.37, 19.93], [0.0, 6.37, 22.16], [-1.59, 1.59, 22.19], [-1.59, 1.59, 24.41], [-0.0, 6.36, 24.44], [-0.01, 6.35, 26.63], [-1.53, 1.53, 26.76], [-0.17, 6.06, 41.63], [-1.75, 2.9, 41.63], [-2.56, 5.28, 38.97], [0.63, 3.68, 39.42], [-0.17, 6.08, 36.68], [-1.76, 2.89, 36.68], [-2.55, 5.28, 34.3], [0.63, 3.69, 34.3], [-0.17, 6.07, 31.85], [-1.73, 2.91, 31.9], [-2.37, 5.01, 29.48], [0.87, 3.75, 29.58], [-4.95, 4.47, 41.63], [-3.35, 7.68, 41.63], [-0.97, 0.5, 38.97], [-4.14, 2.09, 39.42], [-4.94, 4.49, 36.68], [-3.35, 7.67, 36.68], [-0.96, 0.51, 34.3], [-4.15, 2.1, 34.3], [-4.97, 4.47, 31.75], [-3.33, 7.68, 31.77], [-1.18, 0.79, 29.47], [-1.33, 8.29, 29.12]], "largest_force_eV_per_A": 0.036}, "notes_on_the_results": {"warnings": ["The Fermi level has reached r²SCAN's own conduction band, whose carriers hold it back, so the barriers are less sure. The edges are read just behind the relaxed atoms.", "A negative barrier's size isn't reliable, since the edges were corrected after the charge had settled, and the k-mesh misses the band's extremum. It means that there is little or no barrier, and that the other is about the gap."]}, "run_times": ["structure search with the learned potential PET-MAD and D3 (124 atoms): 125 s on 16 vCPUs (AMD EPYC).", "r²SCAN+rVV10 potentials and edges of a bulk crystal in our DFT code (2 atoms): 3 s on 16 vCPUs (AMD EPYC).", "HSE06 band edges of a bulk crystal in our DFT code (2 atoms): 4 s on 16 vCPUs (AMD EPYC).", "r²SCAN+rVV10 relaxation of a slab in our DFT code, 5 runs (24 to 124 atoms): 33 to 262 s each on 16 vCPUs (AMD EPYC, Intel Xeon).", "r²SCAN+rVV10 single point of a slab in our DFT code, 2 runs (124 atoms): 182 to 203 s each on 60 vCPUs (AMD EPYC).", "r²SCAN+rVV10 single point of a slab in our DFT code, 3 runs (24 to 100 atoms): 53 to 186 s each on 16 vCPUs (Intel Xeon)."]}